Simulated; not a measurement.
{"formula": "SrRh2(P2O7)2", "space_group": "P-1", "property": "elastic stiffness", "method": {"name": "r²SCAN, from the stresses under strains of about 1% with the atoms relaxed, at 0 K", "program": "dft", "known_error": "In our tests of r²SCAN on semiconductors and insulators without moments, the bulk modulus was typically 6% from the measured one (167 crystals), and the shear modulus 4%, mostly too high (57)."}, "notes": ["The constants are the independent ones, in Voigt's notation, with x along a and y in the plane of a and b.", "The first three moduli are a polycrystal's, as Hill's means of Reuss's and Voigt's bounds, and they give the sound speeds and the Debye temperature. The hydrostatic bulk modulus is a single crystal's, in the limit of zero pressure. The minimum conductivity is Cahill's estimate of what vibrations alone would carry in the same solid fully disordered, at high temperature, and isn't the crystal's.", "An elastically stable crystal can still have unstable vibrations.", "The remaining notes are on the crystal's structure and ground state.", "In our tests on compounds of Rh, Ir, Pd, Pt or Au with oxygen or a halogen, the gap in r²SCAN was typically 30 to 50% narrower than HSE06's, which may itself be too wide."], "structure": {"cell": {"a": 4.785, "b": 7.136, "c": 7.758, "alpha": 91.18, "beta": 91.66, "gamma": 107.78}, "sites": [["Sr", "1a", 0, 0, 0], ["Rh", "1b", 0, 0, 0.5], ["Rh", "1e", 0.5, 0.5, 0], ["P", "2i", 0.0507, 0.6309, 0.7617], ["P", "2i", 0.3784, 0.7593, 0.3073], ["O", "2i", 0.0892, 0.3522, 0.0646], ["O", "2i", 0.1043, 0.8272, 0.677], ["O", "2i", 0.1759, 0.8901, 0.2968], ["O", "2i", 0.1789, 0.5404, 0.3488], ["O", "2i", 0.3377, 0.5852, 0.7839], ["O", "2i", 0.3969, 0.1974, 0.5471], ["O", "2i", 0.4986, 0.758, 0.124]], "relaxed_in": "r²SCAN", "starting_structure": "a guess, made by putting other elements into another crystal's structure, and relaxing or resizing it with learned potentials"}, "values": {"bulk_modulus_GPa": 90.4, "shear_modulus_GPa": 48.1, "young_modulus_GPa": 122, "poisson_ratio": 0.27, "elastically_stable": true, "elastic_constants_GPa": {"C11": 150, "C12": 65.5, "C13": 71.7, "C22": 186, "C23": 68.3, "C33": 130, "C44": 77.8, "C55": 71.9, "C66": 35.4, "C14": 4.5, "C15": 10.8, "C16": -24.5, "C24": 17.7, "C25": 17.7, "C26": -16.5, "C34": -7.8, "C35": -4.1, "C36": -17.5, "C45": -22.6, "C46": -6.4, "C56": 7.2}, "density_g_per_cm3": 4.23, "hydrostatic_bulk_modulus_GPa": 83.3, "bulk_modulus_bounds_GPa": [83.3, 97.5], "shear_modulus_bounds_GPa": [41.7, 54.4], "universal_anisotropy_index": 1.7, "bulk_over_shear_modulus": 1.88, "young_moduli_along_x_y_z_GPa": [96.7, 129, 79.7], "linear_compressibilities_along_x_y_z_per_TPa": [4.53, 3.0, 4.48], "longitudinal_sound_speed_km_per_s": 6.05, "transverse_sound_speed_km_per_s": 3.37, "mean_sound_speed_km_per_s": 3.75, "debye_temperature_K": 488, "minimum_lattice_thermal_conductivity_W_per_m_K": 1.4}, "ground_state": {"method": "r²SCAN", "program": "dft", "energy_above_hull_meV_per_atom": 0, "magnetic_order": "none"}, "run_times": {"this_property": ["r²SCAN relaxation in a fixed cell for the elastic constants, 13 runs (21 atoms, 72 k-points): from 23 s (6 steps) to 37 s (3 steps) on 16 vCPUs (AMD EPYC), summing to 5.5 min."]}}